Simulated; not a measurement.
{"series": "Pairs of Mg on a site of Zr with a defect on a site of O in monoclinic ZrO2, at the charge +2", "what_changes": "the partner", "about": "These values are gathered from the members' own records, and the series may have further members that aren't given here. A pair of members is compared in the methods that have both. The methods disagree on it if two put it in opposite orders, each by more than any stated margin, and it's otherwise too close to tell if one is within that margin. Signs are counted likewise. A percentage is null where the mean size is within the margin. Agreement between methods doesn't show that they're right.", "quantities": [{"quantity": "the relaxation volume with the Fermi level tied to the conduction band's edge, in Å³", "methods_and_checks": ["Plane-wave PAW DFT, from supercells' stresses, with each method on its own lattice. Against measurements, and as a share of their mean size, HSE06 missed the volumes of 12 dopants in Si, Ge, GaAs and diamond by 20% on average, the pressure shifts of 16 levels in Si, Ge, GaAs and InP by 19%, and the traceless dipoles of 6 defects in Si and diamond by 26%, with every clear sign right. Most of those levels' shifts are largely the band's own. No other host was checked, and so no oxide or nitride."], "members": [{"member": "C on a site of O", "HSE06": 0.1, "DD-r²SCAN": 0.3, "r²SCAN": 0.1}, {"member": "N on a site of O", "HSE06": 4.0, "DD-r²SCAN": 4.4, "r²SCAN": 4.4}], "agreement": {"margin": 0.7, "all methods": {"on_each_member's_sign": {"agree": 1, "disagree": 0, "too_close_to_tell": 1}, "on_each_pair's_order": {"agree": 1, "disagree": 0}}, "DD-r²SCAN against HSE06": {"on_each_member's_sign": {"agree": 1, "disagree": 0, "too_close_to_tell": 1}, "on_each_pair's_order": {"agree": 1, "disagree": 0}, "mean_difference": 0.3, "mean_absolute_difference_as_percent_of_the_mean_size": 14.6, "mean_absolute_difference_in_changes_between_members_as_percent_of_their_mean_size": 5.1}, "r²SCAN against HSE06": {"on_each_member's_sign": {"agree": 1, "disagree": 0, "too_close_to_tell": 1}, "on_each_pair's_order": {"agree": 1, "disagree": 0}, "mean_difference": 0.2, "mean_absolute_difference_as_percent_of_the_mean_size": 9.8, "mean_absolute_difference_in_changes_between_members_as_percent_of_their_mean_size": 10.3}}}]}